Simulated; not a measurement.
{"formula": "NaGd(SO4)2", "space_group": "P2_1/m", "property": "effective masses", "method": {"name": "r²SCAN without spin–orbit coupling or phonons, as the bare bands' conductivity masses, averaged over each edge's carriers at 300 K", "program": "The DFT code and BoltzTraP2 26.3.1"}, "notes": ["A carrier's mass is the harmonic mean over directions.", "The distance to the next band is the least at one k-point, among the states within 0.1 eV of the edge.", "A density-of-states mass is that of one band with both spins which would hold as many carriers.", "Spin–orbit coupling on its heavy atoms can change the masses markedly.", "The moments are held in their order, which a real crystal may have lost at 300 K. Another order, even of nearly the same energy, can halve or double a heavy mass.", "Values are capped at 50 mₑ. A heavier mass is only rough, and the interpolation's noise can make it far too light.", "Coordinates of k are in the reciprocal axes of the conventional cell.", "The remaining notes are on the crystal's structure and ground state.", "The gap in r²SCAN is typically 20 to 30% too narrow, by our tests.", "r²SCAN can choose the wrong magnetic order, or give one to a crystal that really has none."], "caution": "Some of these results are doubtful; see the notes after them.", "values": {"electron_mass_mₑ": "over 50", "electron_masses_by_direction_mₑ": {"along b": "over 50", "along a": "over 50", "normal to the ab plane": "over 50"}, "electron_density_of_states_mass_mₑ": 40, "effective_density_of_conduction_states_at_300_K_per_cm3": 6.3e+21, "conduction_bottom_at": "zone-boundary point k = (0.5, 0, 0)", "distance_to_the_next_conduction_band_of_its_spin_eV": 0.0, "distance_to_the_conduction_bottom_of_the_other_spin_eV": 1.52, "hole_mass_mₑ": 5.7, "hole_masses_by_direction_mₑ": {"at 2° from a": 2.1, "at 2° from the normal to the ab plane": 24, "along b": "over 50"}, "hole_density_of_states_mass_mₑ": 9.1, "effective_density_of_valence_states_at_300_K_per_cm3": 6.9e+20, "valence_top_at": "zone-boundary point k = (0.5, 0, 0)", "distance_to_the_next_valence_band_of_its_spin_eV": 0.0, "distance_to_the_valence_top_of_the_other_spin_eV": 0.01}, "structure": {"cell": {"a": 4.707, "b": 6.968, "c": 9.531, "beta": 97.14}, "sites": [["Na", "2e", 0.1418, 0.25, 0.343], ["Gd", "2e", 0.1536, 0.25, 0.8174], ["S", "2e", 0.6419, 0.25, 0.0725], ["S", "2e", 0.6677, 0.25, 0.5824], ["O", "2e", 0.3276, 0.25, 0.0696], ["O", "2e", 0.3645, 0.25, 0.6115], ["O", "2e", 0.6762, 0.25, 0.431], ["O", "2e", 0.6957, 0.25, 0.9204], ["O", "4f", 0.1814, 0.5814, 0.3458], ["O", "4f", 0.2286, 0.579, 0.8556]], "relaxed_in": "r²SCAN", "starting_structure": "a guess, made by putting other elements into another crystal's structure, and relaxing or resizing it with learned potentials"}, "ground_state": {"method": "r²SCAN", "program": "dft", "energy_above_hull_meV_per_atom": 0, "magnetic_order": "ferromagnetic", "kind_of_order_is_decided_in_this_method": false}, "notes_on_the_results": {"notes": ["Electrons, whose edge lies at the zone-boundary point k = (0.5, 0, 0): 230 mₑ along b, 300 along a and 8300 normal to the ab plane, with a harmonic mean of 380. Their density-of-states mass, that of one band with both spins which would hold as many carriers as all their valleys do, is 39.6 mₑ. At the edge's own wavevector, the next band of its spin lies 0.02 eV higher. Among the states within 0.1 eV of the edge, that vertical distance falls to zero. The other spin's edge lies about 1.52 eV higher.", "Holes, whose edge lies at the zone-boundary point k = (0.5, 0, 0): 2.11 mₑ at 2° from a, 24.4 at 2° from the normal to the ab plane and 140 along b, with a harmonic mean of 5.75. Their density-of-states mass, that of one band with both spins which would hold as many carriers as all their valleys do, is 9.09 mₑ. At the edge's own wavevector, the next band of its spin lies 0.02 eV lower. Among the states within 0.1 eV of the edge, that vertical distance falls to zero. The other spin's edge lies about 0.01 eV lower.", "HSE06 puts the conduction bottom in the other spin, so the electrons' masses may differ from these.", "The conduction bottom is probably gadolinium's empty 4f level, as it chiefly was in 161 of the 162 similar crystals with such heavy electrons whose edges we analysed. The electrons' masses then depend strongly on where that level falls, and in one repeat a second code's was nearly three times as heavy.", "A check of the slopes at some points suggests that the interpolation makes the electrons about 14% too heavy.", "The remaining notes are on the crystal's structure and ground state.", "The magnetic order is undecided, since the lowest states are too close to rank with confidence."], "on_the_method": {"known_error": "We have no test on magnets or on bands as narrow as its electrons' and holes', whose masses depend strongly on the functional, and whose real carriers often hop as small polarons."}}, "run_times": {"this_property": ["r²SCAN single point with band energies, 5 runs (24 atoms, 126 k-points, spin-polarised): from 20 s (bands at 57 k-points) to 82 s (bands at 320 k-points) on 16 vCPUs, summing to 3.5 min.", "BoltzTraP2, band interpolation and Boltzmann transport (24 atoms, 26 bands, 219 irreducible k-points): 10 s on 4 vCPUs (AMD EPYC).", "Together these used 56 vCPU-minutes."]}}